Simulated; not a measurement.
{"formula": "BaMnS3", "space_group": "C2/c", "property": "orbital make-up of the electronic states", "method": {"name": "r²SCAN, with Löwdin's projections of the states", "program": "our DFT code", "known_error": "In our tests on 61 crystals, our DFT code and VASP agreed within 0.05 eV on a centre and 1 point on a share nine times in ten, but another choice of orbitals often changes a share by 10 to 60% of itself, and typically moves a centre by 0.1 eV, or by 0.3 for an early metal's d and 0.7 for a metal's p."}, "notes": ["Our DFT code projects the states on free atoms' orbitals, made orthogonal by Löwdin's method, and our own script averages over energy, so counts and shares are approximate.", "A shell's centre is the mean energy of the middle 80% of its filled states, over all its element's atoms, and its marks are the means around their 10% and 90% points. Its count includes its share of the bonds, so a formally empty shell has one too.", "Energies are from the valence-band top, and states are counted down to −12 eV, or −17 for Ba 5p and S 3p. A shell may have gaps between its marks, so its centre is a mean and needn't be a level. Weight in a distant band can pull a mark far out, and the centre too.", "The shares of the highest filled and the lowest empty state are means over any states that are degenerate with them. Those within 0.3 eV can differ, since a flatter band nearby can outweigh that state.", "The rest of the states lies in shells that aren't named, such as most elements' outer s, or in no orbital, as between the atoms. Most metals' empty p shells aren't projected on, so their neighbours' counts and shares take in part of that weight.", "The empty d shell of Ba is projected on for the shares, and not for the counts.", "The d shell of Ba is wide enough to take in part of the neighbours' states, so its weight in the filled states can be too high.", "These states are calculated without spin–orbit coupling, which would split Ba 5p.", "The remaining notes are on the crystal's structure and ground state.", "r²SCAN can choose the wrong magnetic order, or give one to a crystal that really has none."], "caution": "The crystal's structure or ground state is in some doubt; see the notes after the results.", "structure": {"cell": {"a": 6.718, "b": 11.579, "c": 5.799, "beta": 95.7}, "sites": [["Ba", "4e", 0, 0.3317, 0.25], ["Mn", "4a", 0, 0, 0], ["S", "4e", 0, 0.8402, 0.25], ["S", "8f", 0.2393, 0.0787, 0.2778]], "relaxed_in": "r²SCAN", "starting_structure": "a guess, made by putting other elements into another crystal's structure, and relaxing or resizing it with learned potentials"}, "values": {"filled_shells": {"Ba 5p": {"electrons_per_atom": 6.0, "centre_eV": -12.7, "lower_mark_eV": -13.4, "upper_mark_eV": -11.9}, "Mn 3d": {"electrons_per_atom": 5.3, "centre_eV": -3.45, "lower_mark_eV": -4.8, "upper_mark_eV": -1.8}, "S 3p": {"electrons_per_atom": 4.9, "centre_eV": -2.59, "lower_mark_eV": -4.7, "upper_mark_eV": -0.6}}, "shares_within_0.3_eV_of_the_valence_band_top_percent": {"S 3p": 94, "Ba 5d": 2, "Mn 3d": 1, "the rest": 2}, "shares_within_0.3_eV_of_the_conduction_band_bottom_percent": {"Mn 3d": 45, "S 3p": 40, "Ba 5d": 10, "the rest": 4}, "shares_of_the_highest_filled_state_percent": {"S 3p": 93, "Ba 5d": 3, "Mn 3d": 3, "the rest": 1}, "shares_of_the_lowest_empty_state_percent": {"S 3p": 44, "Mn 3d": 40, "Ba 5d": 12, "the rest": 3}}, "ground_state": {"method": "r²SCAN", "program": "our DFT code", "energy_above_hull_meV_per_atom": 0, "magnetic_order": "antiferromagnetic"}, "notes_on_the_results": {"notes": ["The highest energy at which Ba 5p holds most of the states is −12.43 eV, with no empty range between that and the next filled states.", "The remaining notes are on the crystal's structure and ground state.", "The crystal's relaxation began in space group Cc with 10 atoms in the primitive cell, and ended within 0.03 Å of the higher symmetry of space group C2/c.", "Without a U, the gap in r²SCAN of a compound with moments on an open d shell can be several times too narrow."]}, "run_times": {"this_property": ["Our DFT code, r²SCAN single point with density of states, 2 runs (20 atoms, 75 k-points, 450-point k-mesh for the density of states, spin-polarised): 66 to 68 s each on 16 vCPUs (AMD EPYC).", "Of these, the runs added for the analysis of the shells (methods run: r²SCAN) used 18 vCPU-minutes.", "Of these, the runs added for the analysis of the band edges (methods run: r²SCAN) used 18 vCPU-minutes.", "A calculation may also rest on runs that weren't added for it."]}}